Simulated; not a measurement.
{"formula": "FrIn(SeO4)2", "space_group": "P-3", "property": "Bader charges", "method": {"name": "r²SCAN, with Bader's analysis of the density", "program": "our DFT code", "known_error": "In our tests on over 100 crystals, our DFT code's and VASP's mean charges of an element differed by 0.01 e in the median, and by about 0.3 e at most, in perchlorates, where our DFT code's match a calculation with all the electrons."}, "notes": ["A Bader charge is not an oxidation state: in a salt it's usually smaller, and in an alloy it also counts how the atoms share the space.", "Our own script averages the atoms' charges, and gives any maximum of the density on a bond between two like atoms of a non-metal or metalloid to those atoms.", "The values leave out spin–orbit coupling.", "The remaining notes are on the crystal's structure and ground state.", "Nearly all the compounds of Fr from which the hull is built are copies of like elements' compounds, so a missing competing phase is likelier than usual.", "The gap in r²SCAN is typically 20 to 30% too narrow, by our tests."], "structure": {"cell": {"a": 5.169, "c": 9.37}, "sites": [["Fr", "1a", 0, 0, 0], ["In", "1b", 0, 0, 0.5], ["Se", "2d", "1/3", "2/3", 0.3044], ["O", "2d", "1/3", "2/3", 0.1316], ["O", "6g", 0.0447, 0.352, 0.3624]], "relaxed_in": "r²SCAN", "starting_structure": "a guess, made by putting other elements into another crystal's structure, with its cell estimated from like compounds, by learned potentials and a fit to DFT's volumes"}, "values": {"mean_charges_e": {"Fr": 0.94, "In": 2.13, "Se": 3.0, "O": -1.13}, "mean_basin_volumes_Å3": {"Fr": 41.9, "In": 11.4, "Se": 8.5, "O": 17.1}}, "ground_state": {"method": "r²SCAN", "program": "our DFT code", "energy_above_hull_meV_per_atom": 0, "magnetic_order": "none"}, "notes_on_the_results": {"notes": ["The basins leave out 5% of the cell, where the density is under 0.001 electrons per bohr³."]}, "run_times": {"this_property": ["Our DFT code, r²SCAN single point with Bader charges (12 atoms, 196 k-points): 34 s on 4 vCPUs (Intel Xeon)."]}}